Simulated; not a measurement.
{"film": "amorphous In–Ge oxide (In:Ge = 5:1)", "defect": "one H in an oxygen vacancy", "series": "Single H atoms in oxygen vacancies in amorphous In–Ge oxide (In:Ge = 5:1), from site to site", "method": "Plane-wave PAW DFT in our DFT code, at the one k-point (¼, ¼, ¼) and at the film's own fixed lattice. r²SCAN found the structures, with the middle of a smooth cutoff at 330 eV in the searches and then at 540 eV. HSE06, DD-PBE0 and HISS are single points at those structures, at 510 eV. DD-PBE0 has 1/ε∞ = 0.26 of exact exchange, by the film's calculated ε∞, and HISS is a double range-separated hybrid. An even number of electrons was relaxed without spin, and then tested for a lower magnetic state in r²SCAN, but in the hybrids only at saddles with a narrow gap. \"HSE06, relaxed\" is no single point, but has each structure converged again in HSE06. At each charge DFT relaxed starting structures about the site, and for a full shell that stayed there a learned potential proposed more. The lowest form at the site was taken, which needn't be the lowest in the cell. Where hops were searched, it then settled, step by step, into any lower minimum that it reaches with its electrons kept, either over less than 0.2 eV or, if that minimum is no hop away, by a way no higher than its lowest hop. Values are for the settled form unless they say otherwise. Only forms with the H on metal were searched, and a hydroxyl beside trapped electrons may lie lower, as one did by 1.1 eV in r²SCAN in a cell of amorphous SnO₂. Further electrons count as the defect's if a metal within 4.2 Å of the H has a good share of them, so their trap may be a new bond beside it. Some starts at −1 moved metals, an O or the H by 1 to 3 Å to make room for one, and how fast such a form arises is unknown. The learned potential followed up only the first round of those starts, and only where that gave a new or lower form. A hop moves an O or H by over 1.5 Å to another site, or changes what an H is bonded to. It keeps any trapped electrons at every minimum and saddle on its way, and in r²SCAN has a barrier back of at least 0.15 eV. Its barrier is r²SCAN's highest saddle over the start, with no zero-point energy or correction for images. Where it has several, those within 0.1 eV of that one were tested too, and some lower ones, as where its prefactor is large. Its rate adds the waiting time over any of them that lengthens the wait by a quarter or more in some method. An untested one may still be the slowest. A rate is along that one way, and counts no time in any minimum but the start. A hop's end may fall further. A single hop may be undone, so these aren't the activation energies of diffusion. Climbing-image nudged elastic bands (NEBs) ran towards the likeliest neighbouring minima. A saddle was sought at each hump, and any that converged was relaxed down both sides, until saddles, or NEBs with no hump, joined the two ends, or a few rounds had run. The lowest hops found are given, with each sort of end in turn. Rates are from harmonic transition-state theory with quantum modes and no thermal expansion, times Skodje and Truhlar's tunnelling factor for a parabolic barrier. A prefactor is one saddle's rate divided by exp(−barrier/kT), so it includes the zero-point energy, which the barrier leaves out. Every method's rate has r²SCAN's prefactor, in which any other mode within 15 cm⁻¹ of zero counts as 15. The modes are the whole cell's, at the lower cutoff. Structures and charges are r²SCAN's. A metal counts as bonded to O and to H within 2.65 and 2.45 Å for In and 2.35 and 2.1 Å for Ge. A bond to O is broken or made if it passes that by 0.15 Å on both sides. Coordinates are in Å from the O, the vacant site, the H or the middle of two H.", "film's_making": "The film is modelled by 6 cubic and periodic cells of 155 atoms, with no surface and no hydrogen of their own. They're fully oxidised (In at +3, Ge at +4), so no cation dopes them, and they have no carriers. A learned potential cooled each from a melt, at 30 K/ps from 1,900 to 700 K, at no pressure. Its cations began mixed at random, and cells so small can't show whether they would separate. 1 more of this film's cells was dropped for beginning to crystallise. r²SCAN relaxed the cells to zero pressure, though a cube keeps a shear stress, mostly of 1 to 2 GPa, and aged them: it put a vacancy (neutral, and +2) or a proton at each O, or a hydride beside each metal atom, relaxed, undid that and relaxed again, and kept forms that were over 0.04 eV lower with no O–O or metal–metal bond. A wider search can still find lower ones. A sputtered or ALD film isn't made so, and its structure may differ.", "known_errors": "A random sample of defects was repeated, across some tens of amorphous oxides of In or Sn with various other cations. At the same structures, 55 r²SCAN barriers differed in VASP by 0.04 eV (root mean square; 5% of their mean). Against the RPA at the same structures, 227 barriers differed by 14% of their mean in r²SCAN, 8% in HSE06, 7% in DD-PBE0 and 18% in HISS (root mean squares). On average r²SCAN's were 7% lower, and HISS's 7% higher. The following tests are of the same methods in amorphous In–Ga–Zn oxides, and not in this film. At 34 sites r²SCAN's search was repeated with twice the effort and another seed. Of their 50 lowest barriers, 37 stayed within 0.05 eV. The rest moved by a median of 24%, and three several-fold, mostly as the defect began in another form. At the full cutoff and with opposite finite differences, 12 hops' r²SCAN prefactors moved by 0.08 of a decade (root mean square; 20%), but the harmonic approximation itself wasn't tested. Converged again in cells eight times as large, in r²SCAN at the lower cutoff, 61 barriers moved by 0.10 eV (root mean square; 12% of their mean), and most where the defect rearranges the film widely. Nine more had saddles whose filled level lay over r²SCAN's conduction edge or within 0.3 eV of it, and at least four of those ionised. Even with their electrons kept at the defect, the nine fell by 25% on average (17% in HSE06 at those structures), and two by over 75%.", "lab_check": "Nothing that this method gives for defects in this film has been checked against measurements. Against six measured amorphous oxides with Sn or Mg, HSE06's gaps were on average 31% too narrow, and HISS's and DD-PBE0's 12 and 15% off (root mean squares). What follows is of the same method in oxides of In, Ga and Zn alone. We found no measured barrier or rate that is known to be this defect's, so these values are unchecked. Models of films' anneals and transistors' drift that were built on like calculations have missed their tests against measurements.", "cell": {"atoms": "In50 Ge10 O95", "side_Å": 12.77, "film's_density_g/cm³": 6.45}, "site": "cell 5, site 82 (In4), an O that was chosen at random, apart from its cell's others", "charges": [{"charge": "+1", "start": {"vacant_O_site_in_the_perfect_film": {"its_metals_(and_how_many_O_each_has)": "In at 2.09 Å (6 O), In at 2.16 Å (6 O), In at 2.19 Å (5 O), In at 2.39 Å (6 O)", "Bader_charge_e": -1.28, "electron's_potential_energy_over_the_mean_at_O_eV": 0.15}, "hydrogen_is": "H on metal", "hydrogen": [{"nearest_O_Å": 2.646, "its_metals": "In at 1.85 Å (5 O), In at 2.13 Å (4 O), In at 2.27 Å (6 O)", "Bader_charge_e": -0.48}]}, "search": "60 relaxations at neighbouring places, 31 NEBs and 34 saddles", "ionising": "It can give electrons to the conduction band, as it becomes a hydroxyl. In r²SCAN the lowest such way found has its top 1.27 eV over the start. That is only an upper bound, and has no rate, since the band lies well over its true edge at this k-point. That way is lower than any hop that was found at this charge, so in r²SCAN it would probably ionise first.", "hops": [{"hop": "from H on metal to a hydroxyl", "saddles_on_the_way": 1, "H_moves_Å": [2.23], "film's_change": {"furthest_move": "O by 1.06 Å", "move_over_0.5_Å": "5 O and 3 In", "bonds_broken": "5 In–O and 1 Ge–O", "bonds_made": "4 In–O and 1 Ge–O"}, "saddle": {"its_unstable_mode_moves_most": "H", "hydrogen": [{"nearest_O_Å": 1.431, "next_O_Å": 2.75, "between_those_O_Å": 2.86, "nearest_O's_metals": "In at 2.14 Å (5 O), In at 2.23 Å (5 O), In at 2.38 Å (6 O)", "its_metals": "In at 2.19 Å (5 O), In at 2.32 Å (5 O), In at 2.44 Å (5 O)", "Bader_charge_e": -0.1}], "atoms_within_3.5_Å_of_the_moving_H_xyz": "H 0.00 0.00 0.00; O -1.24 -0.40 0.60; In -0.89 0.07 -2.00; In 2.19 -0.21 -0.74; In 0.01 -0.83 2.29; In 0.44 2.29 0.91; O -1.36 2.39 -0.06; O 0.43 1.16 2.60; O 1.86 -2.27 -0.03; O 0.99 -0.85 -2.68; O -1.26 -2.17 -1.63; In -2.88 1.10 0.50; O -0.19 1.98 -2.55; O -0.46 -2.78 1.61; O -2.92 0.26 -1.45; O 2.94 -0.28 1.44; In -2.31 -2.47 0.17", "imaginary_wavenumber_cm⁻¹": 1418}, "end": {"hydrogen_is": "a hydroxyl", "hydrogen": [{"nearest_O_Å": 0.972, "next_O_Å": 2.51, "between_those_O_Å": 2.81, "nearest_O's_metals": "In at 2.24 Å (5 O), In at 2.25 Å (6 O), In at 2.29 Å (6 O)", "Bader_charge_e": 0.49}], "trapped_electrons": {"of_the_highest_filled_level": "In with 5 O has 19% (and gains 0.63 e), In with 4 O has 6% (and gains 0.19 e)", "closest_of_those_metals": "In–In at 3.36 Å, against 3.62 in the perfect film"}}, "end_over_the_start_eV": {"r²SCAN": 0.27, "HSE06": 0.32, "DD-PBE0": 0.37, "HISS": 0.73, "HSE06, relaxed": 0.3}, "barrier_eV": {"r²SCAN": 1.3, "HSE06": 1.44, "DD-PBE0": 1.48, "HISS": 1.88, "HSE06, relaxed": 1.41}, "barrier's_range_across_methods": {"eV": 0.58, "percent_of_their_mean": 39}, "zero-point_change_eV": -0.13, "rates": {"100 °C": {"prefactor_THz": 100000.0, "log10_of_the_rate_per_second": {"r²SCAN": -0.5, "HSE06": -2.4, "DD-PBE0": -3.0, "HISS": -8.4, "HSE06, relaxed": -2.0}, "range_in_decades": 7.9, "H's_rate_over_D's": 5.9}, "250 °C": {"prefactor_THz": 18000.0, "log10_of_the_rate_per_second": {"r²SCAN": 3.8, "HSE06": 2.4, "DD-PBE0": 2.0, "HISS": -1.9, "HSE06, relaxed": 2.7}, "range_in_decades": 5.6, "H's_rate_over_D's": 2.4}, "400 °C": {"prefactor_THz": 10000.0, "log10_of_the_rate_per_second": {"r²SCAN": 6.3, "HSE06": 5.3, "DD-PBE0": 4.9, "HISS": 1.9, "HSE06, relaxed": 5.5}, "range_in_decades": 4.4, "H's_rate_over_D's": 1.9}}, "notes": ["Its prefactor is unusually large, as the modes are much softer at the saddle. The harmonic rate may be too high."]}, {"hop": "from H on metal to a hydroxyl", "saddles_on_the_way": 1, "H_moves_Å": [3.0], "film's_change": {"furthest_move": "O by 1.17 Å", "move_over_0.5_Å": "6 O and 2 In", "bonds_broken": "4 In–O and 1 Ge–O", "bonds_made": "3 In–O and 1 Ge–O"}, "saddle": {"its_unstable_mode_moves_most": "H", "hydrogen": [{"nearest_O_Å": 1.502, "its_metals": "In at 1.86 Å (4 O), In at 2.40 Å (4 O)", "Bader_charge_e": -0.08}], "atoms_within_3.5_Å_of_the_moving_H_xyz": "H 0.00 0.00 0.00; O 0.95 -0.71 0.92; In 0.22 -0.51 -1.77; In -1.48 1.89 0.06; O -1.71 0.77 1.73; Ge 1.95 0.56 1.58; O -0.17 -2.57 -0.84; In -2.25 -1.18 1.41; O 1.23 2.18 1.72; O 2.20 -1.41 -1.80; O -0.29 2.93 -1.26; In 1.89 -2.62 -0.03; O 1.40 0.96 -2.81; O 3.22 1.10 0.45", "imaginary_wavenumber_cm⁻¹": 1211}, "end": {"hydrogen_is": "a hydroxyl", "hydrogen": [{"nearest_O_Å": 0.991, "next_O_Å": 1.85, "between_those_O_Å": 2.8, "nearest_O's_metals": "Ge at 1.79 Å (4 O)", "Bader_charge_e": 0.63}], "trapped_electrons": {"of_the_highest_filled_level": "In with 4 O has 23% (and gains 0.72 e), In with 4 O has 8% (and gains 0.24 e)", "closest_of_those_metals": "In–In at 3.20 Å, against 3.62 in the perfect film"}}, "end_over_the_start_eV": {"r²SCAN": -0.11, "HSE06": -0.01, "DD-PBE0": 0.04, "HISS": 0.43, "HSE06, relaxed": 0.0}, "barrier_eV": {"r²SCAN": 1.33, "HSE06": 1.49, "DD-PBE0": 1.52, "HISS": 1.86, "HSE06, relaxed": 1.5}, "barrier's_range_across_methods": {"eV": 0.53, "percent_of_their_mean": 35}, "zero-point_change_eV": -0.12, "rates": {"100 °C": {"prefactor_THz": 13000.0, "log10_of_the_rate_per_second": {"r²SCAN": -1.8, "HSE06": -4.0, "DD-PBE0": -4.5, "HISS": -9.0, "HSE06, relaxed": -4.2}, "range_in_decades": 7.2, "H's_rate_over_D's": 3.2}, "250 °C": {"prefactor_THz": 4200.0, "log10_of_the_rate_per_second": {"r²SCAN": 2.8, "HSE06": 1.3, "DD-PBE0": 1.0, "HISS": -2.3, "HSE06, relaxed": 1.2}, "range_in_decades": 5.1, "H's_rate_over_D's": 2.0}, "400 °C": {"prefactor_THz": 2800.0, "log10_of_the_rate_per_second": {"r²SCAN": 5.5, "HSE06": 4.3, "DD-PBE0": 4.0, "HISS": 1.5, "HSE06, relaxed": 4.2}, "range_in_decades": 4.0, "H's_rate_over_D's": 1.7}}, "notes": ["Its prefactor is unusually large, as the modes are much softer at the saddle. The harmonic rate may be too high."]}, {"hop": "H moves among the metals", "saddles_on_the_way": 1, "H_moves_Å": [3.77], "film's_change": {"furthest_move": "O by 0.96 Å", "move_over_0.5_Å": "6 O", "bonds_broken": "4 In–O and 1 Ge–O", "bonds_made": "3 In–O and 1 Ge–O"}, "saddle": {"its_unstable_mode_moves_most": "H", "hydrogen": [{"nearest_O_Å": 2.194, "its_metals": "In at 1.73 Å (4 O)", "Bader_charge_e": -0.33}], "atoms_within_3.5_Å_of_the_moving_H_xyz": "H 0.00 0.00 0.00; In -1.57 0.46 0.54; O 0.87 -1.22 -1.60; O 1.92 1.06 -0.21; In -0.07 -2.51 -0.24; O -1.99 -1.62 -0.15; In 1.23 0.84 -2.19; O 0.09 0.10 2.72; O -0.98 2.43 1.01; In 2.83 -1.25 -0.75; O -2.96 0.79 -1.06; O 1.89 -2.52 0.87; In 0.95 -1.81 2.80", "imaginary_wavenumber_cm⁻¹": 303}, "end": {"hydrogen_is": "H on metal", "hydrogen": [{"nearest_O_Å": 2.477, "its_metals": "In at 1.80 Å (4 O), In at 2.28 Å (5 O), In at 2.31 Å (6 O)", "Bader_charge_e": -0.43}]}, "end_over_the_start_eV": {"r²SCAN": 1.56, "HSE06": 1.65, "DD-PBE0": 1.67, "HISS": 1.9, "HSE06, relaxed": 1.64}, "barrier_eV": {"r²SCAN": 1.83, "HSE06": 1.85, "DD-PBE0": 1.86, "HISS": 2.03, "HSE06, relaxed": 1.85}, "barrier's_range_across_methods": {"eV": 0.19, "percent_of_their_mean": 10}, "zero-point_change_eV": -0.04, "rates": {"100 °C": {"prefactor_THz": 300.0, "log10_of_the_rate_per_second": {"r²SCAN": -10.3, "HSE06": -10.5, "DD-PBE0": -10.7, "HISS": -12.9, "HSE06, relaxed": -10.5}, "range_in_decades": 2.6, "H's_rate_over_D's": 1.2}, "250 °C": {"prefactor_THz": 290.0, "log10_of_the_rate_per_second": {"r²SCAN": -3.2, "HSE06": -3.4, "DD-PBE0": -3.5, "HISS": -5.1, "HSE06, relaxed": -3.3}, "range_in_decades": 1.8, "H's_rate_over_D's": 1.2}, "400 °C": {"prefactor_THz": 300.0, "log10_of_the_rate_per_second": {"r²SCAN": 0.7, "HSE06": 0.6, "DD-PBE0": 0.5, "HISS": -0.7, "HSE06, relaxed": 0.6}, "range_in_decades": 1.4, "H's_rate_over_D's": 1.2}}}]}], "note_on_the_runs": "A run of rough relaxations has up to four, with the time of all and the steps of the longest.", "run_times": ["rough r²SCAN relaxations of a search, in our DFT code, 24 runs (155 atoms): 473 to 1,901 s each on 4 vCPUs (AMD EPYC, AMD EPYC 9755, Intel Xeon).", "rough r²SCAN bands, with their saddles and descents, in our DFT code, 31 runs (155 atoms): 234 to 4,597 s each on 4 vCPUs (AMD EPYC, AMD EPYC 9755, Intel Xeon).", "r²SCAN saddle search and single point, in our DFT code, 4 runs (155 atoms): 233 to 361 s each on 8 vCPUs (AMD EPYC, AMD EPYC 9755, Intel Xeon).", "single points in HSE06, DD-PBE0, HISS, with the search for lower states, in our DFT code, 6 runs (155 atoms): 37 to 57 s each on one H100.", "HSE06 saddle search and single point, in our DFT code, 3 runs (155 atoms): 28 to 37 s each on one H100.", "r²SCAN relaxation and single point, in our DFT code, 3 runs (155 atoms): 181 to 327 s each on 8 vCPUs (AMD EPYC, Intel Xeon).", "HSE06 relaxation and single point, in our DFT code, 3 runs (155 atoms): 25 to 31 s each on one H100.", "the whole cell's rough r²SCAN force constants, by finite differences, in our DFT code, 4 runs (155 atoms): 159 to 184 s each on one H100."]}